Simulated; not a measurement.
{"series": "Single impacts of Kr at 50 eV on bare monoclinic HfO₂(-111), along the normal", "what_changes": "the aim", "about": "These values are gathered from the members' own records, and the series may have further members that aren't given here. A pair of members is compared in the methods that have both. The methods disagree on it if two put it in opposite orders, each by more than any stated margin, and it's otherwise too close to tell if one is within that margin. Signs are counted likewise. A percentage is null where the mean size is within the margin. Agreement between methods doesn't show that they're right.", "quantities": [{"quantity": "the share of its energy that the projectile takes away, in %", "methods_and_checks": ["Each value is from one trajectory of a neutral atom into a slab at rest, by Born–Oppenheimer dynamics in VASP in the functional that is named. It hasn't been checked against measurements. The periodic cells are small, which can change what leaves and the damage. Such cells were tested against much larger ones with Ar, on a learned potential. Where either cell lost an atom off its top, both lost as many in about 70%. The counts of broken bonds differed by 28% of their mean. Bonds are judged by distance."], "members": [{"member": "a point 0.1 Å from the highest Hf atom", "note": "In r²SCAN: The Kr is reflected, and keeps 9.03 eV (18.1% of its energy). Nothing else leaves within 467 fs. No bond is left broken or new.", "r²SCAN": 18.1}, {"member": "point 1 of an evenly scattered sequence", "note": "In r²SCAN: The Kr is reflected, and keeps 2.10 eV (4.2% of its energy). Nothing else leaves within 561 fs. Once relaxed, atoms of the slab that have moved by over 1 Å: 1 Hf and 4 O (the deepest began 5.6 Å beneath the host's top), of which 2 took a like atom's place. The furthest move is 3.89 Å. Bonds between its remaining atoms that are broken: 9 Hf–O. New ones: 10 Hf–O (1.96 to 2.43 Å).", "r²SCAN": 4.2}]}, {"quantity": "the projectile's greatest depth beneath the host's highest atom, in Å", "methods_and_checks": ["Each value is from one trajectory of a neutral atom into a slab at rest, by Born–Oppenheimer dynamics in VASP in the functional that is named. It hasn't been checked against measurements."], "members": [{"member": "a point 0.1 Å from the highest Hf atom", "r²SCAN": -0.47}, {"member": "point 1 of an evenly scattered sequence", "r²SCAN": 2.62}]}, {"quantity": "the greatest kinetic energy of any of the slab's atoms, in eV", "methods_and_checks": ["Each value is from one trajectory of a neutral atom into a slab at rest, by Born–Oppenheimer dynamics in VASP in the functional that is named. It hasn't been checked against measurements."], "members": [{"member": "a point 0.1 Å from the highest Hf atom", "r²SCAN": 33.7}, {"member": "point 1 of an evenly scattered sequence", "r²SCAN": 10.26}]}, {"quantity": "the potential energy at the step with the greatest force on the projectile, in eV", "methods_and_checks": ["Single points in VASP on structures from one r²SCAN trajectory for each member, counted from the slab at rest and the projectile far away. All the methods share those structures, and what an impact leaves is partly chance, so their agreement doesn't make a jump between members a trend. No such energy has been checked against a measurement."], "members": [{"member": "a point 0.1 Å from the highest Hf atom", "r²SCAN": 35.7, "r²SCAN+rVV10": 35.48, "PBEsol": 34.59, "RPBE": 36.62}, {"member": "point 1 of an evenly scattered sequence", "r²SCAN": 19.48, "r²SCAN+rVV10": 19.19, "PBEsol": 18.29, "RPBE": 20.38}], "agreement": {"margin": 0.2, "all methods": {"on_each_member's_sign": {"agree": 2, "disagree": 0}, "on_each_pair's_order": {"agree": 1, "disagree": 0}}, "r²SCAN+rVV10 against r²SCAN": {"on_each_member's_sign": {"agree": 2, "disagree": 0}, "on_each_pair's_order": {"agree": 1, "disagree": 0}, "mean_difference": -0.255, "mean_absolute_difference_as_percent_of_the_mean_size": 0.9, "mean_absolute_difference_in_changes_between_members_as_percent_of_their_mean_size": 0.4}, "PBEsol against r²SCAN": {"on_each_member's_sign": {"agree": 2, "disagree": 0}, "on_each_pair's_order": {"agree": 1, "disagree": 0}, "mean_difference": -1.15, "mean_absolute_difference_as_percent_of_the_mean_size": 4.2, "mean_absolute_difference_in_changes_between_members_as_percent_of_their_mean_size": 0.5}, "RPBE against r²SCAN": {"on_each_member's_sign": {"agree": 2, "disagree": 0}, "on_each_pair's_order": {"agree": 1, "disagree": 0}, "mean_difference": 0.91, "mean_absolute_difference_as_percent_of_the_mean_size": 3.3, "mean_absolute_difference_in_changes_between_members_as_percent_of_their_mean_size": 0.1}}}]}